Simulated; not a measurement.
{"material": "R-3m AgInO₂(01-12) on F-43m InSb(100)", "family": "junctions of semiconductors and insulators", "design": {"substrate": "InSb", "film": "AgInO2", "fit": 1}, "method": "One abrupt interface between two stoichiometric slabs in vacuum, at 0 K, with the film strained to the substrate. Indices are on the axes of each space group's standard setting. Each crystal was relaxed beforehand in r²SCAN+rVV10 in VASP. The learned potential PET-MAD ranked its faces and endings, and with D3 chose the arrangement, and but for magnetic metals and some other magnets set the film's thinning and inner displacements and each slab's far face, which DFT holds as they are. r²SCAN+rVV10 in our DFT code (PAW, 480 eV, dipole correction) relaxed up to 6 Å on each side of the interface, and the same atoms of each slab alone, for up to three pairs of endings. The values are those of the pair with the highest work of separation less the cost of its two cuts, which is the potential's less what the bare slabs gain in DFT. Band edges are those of the unstrained bulk crystals in HSE06, plus any spin–orbit shift from r²SCAN in VASP, lined up by the atoms' potentials in each slab's middle, and followed to the interface along any field there.", "check_against_measurements": {"summary": "The valence offsets were compared with published measurements on 103 pairs, whatever face was measured, and the conduction offsets on 40, many of them derived from measured gaps. They were 0.91 and 0.93 eV off (root mean square). Half of the valence offsets were within 0.38 eV, but 19 missed by over 1 eV, and the worst by 3.9 eV. Sorted afterwards, those with a face that is said to be made neutral by a partly filled plane, or with a warning of a field, did no better than predicting no change, and those with a gap of over 6 eV were about 1.2 eV off. The work and the dipole are unchecked. About a fifth of the library was added after this comparison: most of its magnets, ordered alloys and semimetals, every crystal of over 24 atoms, and those with Pr, Nd or a noble gas.", "properties": {"valence offset": {"bar": "missed, with a mean error in a change of 0.92 eV, against a bar of 0.35 and 1.76 for predicting no change", "least_change_taken_as_resolved": "0.95 eV"}, "conduction offset": {"bar": "missed, with a mean error in a change of 0.70 eV, against a bar of 0.35 and 1.42 for predicting no change", "least_change_taken_as_resolved": "0.95 eV"}}}, "known_limit": "Our DFT code often warns that a k-mesh, which is shifted off Γ, lacks the crystal's symmetry. For 107 bulk crystals with that warning, the HSE06 gaps were within 0.1 eV of VASP's. Its effect on the slabs is untested.", "warnings": ["Nothing tests how far the two crystals would react in time, or whether this interface could be grown. Other faces, endings or oxygen contents can give very different values."], "caution": "Some of these results are doubtful; see the notes after them.", "substrate": {"formula": "InSb", "space_group": "F-43m", "lattice_lengths_A": [6.528, 6.528, 6.528], "face": "(100)", "cells_in_the_ending": 2, "outer_planes_before_relaxing": "In, Sb₂ at 1.6 Å", "on_the_relaxed_bare_face": "each element's outermost atom lies at a depth of 0.0 Å for In and 0.1 Å for Sb", "hse06_gap_eV": 0.09, "r2scan_rvv10_gap_without_spin_orbit_coupling_eV": 0.09, "spin_orbit_coupling_included": true, "bare_ionisation_energy_eV": 4.37, "bare_electron_affinity_eV": 4.28}, "film": {"formula": "AgInO2", "space_group": "R-3m", "lattice_lengths_A": [3.275, 3.275, 18.912], "face": "(01-12)", "cells_in_the_ending": 1, "outer_planes_before_relaxing": "O, AgIn at 0.6 Å, O at 1.2 Å, O at 2.7 Å", "on_the_relaxed_bare_face": "each element's outermost atom lies at a depth of 0.0 Å for O, 0.7 Å for In and 0.7 Å for Ag", "note": "The lattice lengths are the unstrained crystal's, and the bare levels the strained film's.", "hse06_gap_eV": 1.62, "r2scan_rvv10_gap_without_spin_orbit_coupling_eV": 0.7, "spin_orbit_coupling_included": true, "bare_ionisation_energy_eV": 6.33, "bare_electron_affinity_eV": 4.71}, "fit": "2 cells of AgInO₂(01-12) on 2 of InSb(100), with [01-1-1] along [001], in 42.6 Å² and 100 atoms; the film is strained by −0.4% and −0.8% in the plane and +0.8% along its normal", "values": {"valence_offset_eV": -1.79, "conduction_offset_eV": -0.26, "work_of_separation_J_per_m2": 0.87, "shortest_distance_across_A": 2.15, "interface_dipole_eV": 0.17, "alignment": "a broken gap (type III), with the lower conduction edge in AgInO₂ and the higher valence edge in InSb"}, "standard_errors": {"valence_offset_eV": 0.2, "conduction_offset_eV": 0.2, "interface_dipole_eV": 0.2}, "definitions": {"valence_offset_eV": "The film's valence edge less the substrate's.", "conduction_offset_eV": "The film's conduction edge less the substrate's.", "work_of_separation_J_per_m2": "The energy to part the interface into two relaxed slabs, with the film still strained.", "shortest_distance_across_A": "The shortest distance between an atom of the substrate and one of the film.", "interface_dipole_eV": "How far joining raises the film's levels against the substrate's, from where a common vacuum level puts them.", "standard_errors": "Rough allowances for tied endings, a field in a slab, charge in r²SCAN's bands or a semimetal's gap on the k-mesh. They aren't statistical, and leave out the method's own error."}, "search": ["the learned potential PET-MAD, with D3's dispersion, relaxed 32 placings of 2 pairs of endings, and has a work of separation of 0.84 J/m² for this one", "InSb(100) is made neutral by a partly filled outer plane, and ends, before relaxing and in 2 cells of its face, in In, Sb₂ at 1.6 Å", "AgInO₂ ends, before relaxing and in one cell of its face, in O, AgIn at 0.6 Å, O at 1.2 Å, O at 2.7 Å"], "other_endings": ["in the same DFT with InSb ending in Sb, In₂ at 1.6 Å, which ranks 0.22 J/m² behind: valence offset −1.79 eV, conduction offset −0.26 eV, dipole −0.55 eV and work of separation 0.92 J/m², with a bare ionisation energy of 5.09 eV for InSb and O–In nearest across (its joined cell's furthest atom, of Sb, moved 1.08 Å; less sure, for a field in a slab, charge in r²SCAN's own bands and the start of a reaction or of mixing)"], "bonding": "shortest distance across 2.15 Å (O–In, the film's atom first); contacts within 1.17 times their covalent radii and 0.7 Å of both atoms' shortest: O–In 2.3 per nm² at 2.15 Å, In–Sb 2.3 per nm² at 3.07 Å, Ag–Sb 2.3 per nm² at 3.30 Å", "structure": {"cell_A": [[4.616, 4.616, 0.0], [-4.616, 4.616, 0.0], [0.0, 0.0, 60.48]], "symbols": "In Sb Sb In In Sb Sb In In Sb Sb In In Sb Sb In In Sb Sb In In Sb Sb In In Sb Sb In O Ag In O O Ag In O O Ag In O O Ag In O O Ag In O O Ag In O O Ag In O O Ag In O O Ag In O O Ag In O O Ag In O O Ag In O O Ag In O O Ag In O O Ag In O O Ag In O O Ag In O O Ag In O", "substrate_atoms": 28, "positions_from_the_learned_potential_A": [[-2.29, 6.9, 7.67], [-0.36, 2.31, 7.64], [0.4, 6.92, 7.65], [-4.61, 4.61, 9.34], [0.0, 4.61, 9.34], [2.31, 4.6, 11.0], [-2.3, 4.63, 11.0], [-2.31, 6.92, 12.61], [-2.31, 2.31, 12.61], [0.0, 2.31, 14.24], [0.0, 6.92, 14.24], [-4.62, 4.62, 15.88], [0.0, 4.62, 15.88], [2.31, 4.62, 17.51], [-2.31, 4.62, 17.51], [2.31, 2.31, 19.14], [-2.31, 2.31, 19.14], [-0.0, 2.31, 20.77], [0.0, 6.92, 20.77], [-4.62, 4.62, 22.4], [0.0, 4.62, 22.4], [2.29, 4.6, 24.02], [-2.28, 4.66, 24.01], [-2.24, 6.94, 25.73], [2.25, 6.95, 25.61], [-0.05, 1.88, 27.22], [0.06, 7.33, 27.4], [0.05, 4.6, 27.68], [-4.11, 4.94, 52.84], [-0.88, 8.18, 52.11], [-2.17, 4.57, 52.17], [-2.33, 6.72, 51.67], [-2.41, 4.34, 50.04], [0.81, 7.56, 49.42], [-2.64, 6.41, 49.51], [-0.59, 6.15, 48.87], [-3.03, 6.02, 47.38], [-4.43, 4.63, 46.76], [-0.97, 5.78, 46.76], [-1.22, 7.86, 46.15], [-1.3, 5.43, 44.64], [-2.7, 4.05, 44.03], [-1.55, 7.51, 44.03], [0.5, 7.28, 43.41], [-1.89, 7.16, 41.9], [-3.29, 5.77, 41.29], [0.17, 6.93, 41.29], [-0.08, 9.0, 40.67], [-0.16, 6.58, 39.16], [-1.56, 5.19, 38.55], [-0.41, 8.65, 38.55], [-2.97, 3.81, 37.93], [-0.74, 8.3, 36.42], [-2.14, 6.91, 35.81], [-3.3, 3.45, 35.81], [-3.55, 5.53, 35.2], [0.95, 7.7, 33.7], [-0.46, 6.3, 33.15], [-3.95, 5.15, 33.09], [-1.86, 4.91, 32.53], [-4.31, 4.74, 30.96], [-1.07, 7.87, 30.39], [-2.21, 4.6, 30.45], [-2.5, 6.51, 29.72], [-1.8, 2.63, 52.84], [1.43, 5.87, 52.11], [0.13, 2.26, 52.17], [-0.02, 4.41, 51.67], [-0.1, 2.03, 50.04], [3.12, 5.25, 49.42], [-0.33, 4.1, 49.51], [1.71, 3.84, 48.87], [-0.72, 3.71, 47.38], [-2.12, 2.32, 46.76], [1.34, 3.48, 46.76], [1.09, 5.55, 46.15], [1.0, 3.13, 44.64], [-0.4, 1.74, 44.03], [0.75, 5.2, 44.03], [2.81, 4.97, 43.41], [0.42, 4.85, 41.9], [-0.98, 3.46, 41.29], [2.48, 4.62, 41.29], [2.23, 6.7, 40.67], [2.15, 4.27, 39.16], [0.75, 2.88, 38.55], [1.9, 6.34, 38.55], [-0.66, 1.5, 37.93], [1.57, 5.99, 36.42], [0.16, 4.61, 35.81], [-0.99, 1.15, 35.81], [-1.24, 3.22, 35.2], [3.23, 5.39, 33.7], [1.84, 3.97, 33.07], [-1.59, 2.84, 33.09], [0.44, 2.58, 32.41], [-1.96, 2.52, 30.94], [1.14, 5.72, 30.62], [0.09, 2.19, 30.27], [-0.2, 4.3, 29.78]], "relaxed_positions_A": [[-2.29, 6.9, 7.67], [-0.36, 2.31, 7.64], [0.4, 6.92, 7.65], [-4.61, 4.61, 9.34], [0.0, 4.61, 9.34], [2.31, 4.6, 11.0], [-2.3, 4.63, 11.0], [-2.31, 6.92, 12.61], [-2.31, 2.31, 12.61], [0.0, 2.31, 14.24], [0.0, 6.92, 14.24], [-4.62, 4.62, 15.88], [0.0, 4.62, 15.88], [2.31, 4.62, 17.51], [-2.31, 4.62, 17.51], [2.31, 2.31, 19.14], [-2.31, 2.31, 19.14], [0.0, 2.31, 20.77], [0.0, 6.92, 20.77], [-4.62, 4.62, 22.4], [0.0, 4.62, 22.4], [2.29, 4.6, 24.02], [-2.28, 4.67, 24.01], [-2.22, 6.94, 25.72], [2.23, 6.95, 25.59], [-0.05, 1.9, 27.23], [0.08, 7.33, 27.43], [0.05, 4.61, 27.7], [-4.12, 4.93, 52.85], [-0.89, 8.16, 52.13], [-2.19, 4.56, 52.18], [-2.35, 6.71, 51.69], [-2.42, 4.32, 50.06], [0.8, 7.54, 49.44], [-2.65, 6.4, 49.52], [-0.61, 6.14, 48.88], [-3.04, 6.0, 47.39], [-4.44, 4.61, 46.78], [-0.98, 5.77, 46.78], [-1.23, 7.85, 46.17], [-1.32, 5.42, 44.66], [-2.72, 4.03, 44.04], [-1.57, 7.49, 44.04], [0.49, 7.26, 43.43], [-1.9, 7.14, 41.92], [-3.3, 5.76, 41.3], [0.16, 6.91, 41.3], [-0.09, 8.99, 40.69], [-0.17, 6.56, 39.18], [-1.57, 5.17, 38.56], [-0.42, 8.64, 38.56], [-2.98, 3.79, 37.95], [-0.76, 8.29, 36.44], [-2.16, 6.9, 35.82], [-3.31, 3.44, 35.82], [-3.56, 5.52, 35.21], [0.95, 7.7, 33.72], [-0.47, 6.3, 33.16], [-3.95, 5.14, 33.1], [-1.87, 4.91, 32.54], [-4.32, 4.73, 30.99], [-1.11, 7.88, 30.45], [-2.22, 4.59, 30.46], [-2.51, 6.51, 29.75], [-1.82, 2.62, 52.85], [1.42, 5.85, 52.13], [0.12, 2.25, 52.18], [-0.04, 4.4, 51.69], [-0.11, 2.02, 50.06], [3.11, 5.23, 49.44], [-0.35, 4.09, 49.52], [1.7, 3.83, 48.88], [-0.73, 3.69, 47.39], [-2.14, 2.31, 46.78], [1.32, 3.46, 46.78], [1.07, 5.54, 46.17], [0.99, 3.11, 44.66], [-0.41, 1.72, 44.04], [0.74, 5.19, 44.04], [2.8, 4.96, 43.43], [0.41, 4.84, 41.92], [-0.99, 3.45, 41.3], [2.47, 4.6, 41.3], [2.22, 6.68, 40.69], [2.13, 4.25, 39.18], [0.73, 2.87, 38.56], [1.89, 6.33, 38.56], [-0.67, 1.48, 37.95], [1.55, 5.98, 36.44], [0.15, 4.59, 35.82], [-1.0, 1.13, 35.82], [-1.26, 3.21, 35.21], [3.22, 5.38, 33.72], [1.84, 3.96, 33.07], [-1.6, 2.83, 33.09], [0.44, 2.58, 32.43], [-1.97, 2.51, 30.94], [1.16, 5.69, 30.63], [0.09, 2.18, 30.28], [-0.2, 4.3, 29.82]], "largest_force_eV_per_A": 0.034}, "notes_on_the_results": {"warnings": ["InSb's bare levels, and so the dipole, are those of its partly filled plane, and may be far from a real surface's. So may the line-up, where the crystals hardly bond.", "r²SCAN inverts InSb's bands, at least with spin–orbit coupling, so its shifts are those of its p and s levels at Γ, which were told apart once beforehand. Its edges are less sure for that.", "In r²SCAN's narrower gaps the two crystals' bands overlap, so charge that passes between them may make the offsets too small.", "The joined cell has rearranged, moving an atom of In in InSb by 1.2 Å, and another search could end elsewhere.", "Alone, the slab of InSb has rearranged, moving an atom of In by 1.4 Å, much as in the joined cell. Its bare levels are that slab's, and the work is measured against it."]}, "run_times": ["structure search with the learned potential PET-MAD and D3 (100 atoms): 122 s on 16 vCPUs (Intel Xeon).", "r²SCAN+rVV10 potentials and edges of a bulk crystal in our DFT code, 2 runs (2 to 4 atoms): 5 to 7 s each on 16 vCPUs (AMD EPYC, Intel Xeon).", "HSE06 band edges of a bulk crystal in our DFT code, 2 runs (2 to 4 atoms): 6 s each on 16 vCPUs (AMD EPYC).", "r²SCAN+rVV10 relaxation of a slab in our DFT code, 5 runs (28 to 100 atoms): 58 to 436 s each on 16 vCPUs (AMD EPYC, Intel Xeon).", "r²SCAN+rVV10 single point of a slab in our DFT code, 5 runs (28 to 100 atoms): 17 to 240 s each on 16 vCPUs (AMD EPYC, Intel Xeon)."]}